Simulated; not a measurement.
{"material": "Pm-3m SrHg(110) on Fddd InOF(100)", "family": "metals on semiconductors and insulators", "design": {"substrate": "InOF", "film": "SrHg", "fit": 1}, "method": "One abrupt interface between two stoichiometric slabs in vacuum, at 0 K, with the film strained to the substrate. Indices are on the axes of each space group's standard setting. Each crystal was relaxed beforehand in r²SCAN+rVV10 in VASP. The learned potential PET-MAD ranked its faces and endings, and with D3 chose the arrangement, and but for magnetic metals and some other magnets set the film's thinning and inner displacements and each slab's far face, which DFT holds as they are. r²SCAN+rVV10 in our DFT code (PAW, 480 eV, dipole correction) relaxed up to 6 Å on each side of the interface, and the same atoms of each slab alone, for up to three pairs of endings. The values are those of the pair with the highest work of separation less the cost of its two cuts, which is the potential's less what the bare slabs gain in DFT. Band edges are those of the unstrained bulk crystals in HSE06, plus any spin–orbit shift from r²SCAN in VASP, lined up by the atoms' potentials in each slab's middle, and followed to the interface along any field there.", "check_against_measurements": {"summary": "The barriers were compared with published measurements on 249 pairs, whatever face was measured and with a pair's two barriers related by its measured gap, and were 0.45 eV off for electrons and 0.53 for holes (root mean square), with the largest misses on wide gaps. Their differences between two substrates under one metal beat predicting none, though for electrons only narrowly without the gaps of over 5 eV, but those between two metals on one substrate didn't: they were 0.44 eV off against 0.38, though 70% of those measured at 0.2 eV or more had the right sign. The works were compared with those of 62 pairs, mostly from liquid drops on ceramics or glass and then raised by 28% (the median by which the solid metals' calculated surface energies exceed their liquids' measured surface tensions), and were 0.76 J/m² too high on average, most of all on nitrides, SiC and diamond, and their differences were worse than predicting none (1.04 against 0.54 J/m²). The dipole is unchecked. Where two metals' barriers were calculated to differ by 0.65 eV or more, the measured difference was typically a third of that, so a ranking of metals is the calculation's, and may not hold in real contacts. The 25 electron barriers that were calculated at 0.6 eV or less, with 1.5 eV or more for holes, were 0.5 eV too low on average. About a fifth of the library was added after this comparison: most of its magnets, ordered alloys and semimetals, every crystal of over 24 atoms, and those with Pr, Nd or a noble gas. Eleven electron barriers with those metals, seven of them Cr's, were then 0.77 eV off, or 0.43 without Cr on BN, which was 2.2 eV too low. Three more were stopped unfinished.", "properties": {"electron barrier": {"bar": "missed, with an error in a change of substrate of 0.63 eV, against a bar of 0.40 and 1.31 for predicting no change", "least_change_taken_as_resolved": "0.65 eV"}, "hole barrier": {"bar": "missed, with an error in a change of substrate of 0.80 eV, against a bar of 0.40 and 1.71 for predicting no change", "least_change_taken_as_resolved": "0.8 eV"}}, "failed": {"a barrier's change between two metals on one substrate": "an error of 0.44 eV, against a bar of 0.40 and 0.38 for predicting no change", "work of separation": "an error in a change of 1.04 J/m², against a bar of 0.45 and 0.54 for predicting no change"}}, "known_limit": "Against measurements of liquid metals on crystals with a gap, this method's works of separation did worse than predicting no change. They are those of ideal, clean faces, and can be many times the measured ones, above all on diamond, SiC and nitrides. Our DFT code often warns that a k-mesh, which is shifted off Γ, lacks the crystal's symmetry. For 107 bulk crystals with that warning, the HSE06 gaps were within 0.1 eV of VASP's. Its effect on the slabs is untested.", "warnings": ["Nothing tests how far the two crystals would react in time, or whether this interface could be grown. Other faces, endings or oxygen contents can give very different values."], "caution": "Some of these results are doubtful; see the notes after them.", "substrate": {"formula": "InOF", "space_group": "Fddd", "lattice_lengths_A": [7.045, 8.39, 10.218], "face": "(100)", "cells_in_the_ending": 1, "outer_planes_before_relaxing": "F, In₂O₂ at 0.9 Å, F₂ at 1.8 Å, In₂O₂ at 2.6 Å (the cut goes through a plane of F₂, and leaves it partly filled, with F)", "on_the_relaxed_bare_face": "each element's outermost atom lies at a depth of 0.0 Å for F, 1.5 Å for O and 1.5 Å for In", "hse06_gap_eV": 3.14, "r2scan_rvv10_gap_without_spin_orbit_coupling_eV": 2.12, "spin_orbit_coupling_included": true, "bare_ionisation_energy_eV": 9.4, "bare_electron_affinity_eV": 6.26}, "film": {"formula": "SrHg", "space_group": "Pm-3m", "lattice_lengths_A": [3.949, 3.949, 3.949], "face": "(110)", "cells_in_the_ending": 1, "outer_planes_before_relaxing": "SrHg, SrHg at 2.8 Å", "on_the_relaxed_bare_face": "each element's outermost atom lies at a depth of 0.0 Å for Sr and 0.3 Å for Hg", "note": "The lattice lengths are the unstrained crystal's, and the bare levels the strained film's.", "bare_work_function_eV": 3.02}, "fit": "4 cells of SrHg(110) on 2 of InOF(100), with [1-1-1] along [01-1], in 85.7 Å² and 172 atoms; the film is strained by +1.0% and −3.8% in the plane and +0.8% along its normal", "values": {"electron_barrier_eV": -0.65, "hole_barrier_eV": 3.79, "work_of_separation_J_per_m2": 2.19, "shortest_distance_across_A": 2.31, "interface_dipole_eV": -2.59}, "standard_errors": {"electron_barrier_eV": 0.65, "hole_barrier_eV": 0.65, "interface_dipole_eV": 0.65}, "definitions": {"electron_barrier_eV": "The substrate's conduction edge less the Fermi level.", "hole_barrier_eV": "The Fermi level less the substrate's valence edge.", "work_of_separation_J_per_m2": "The energy to part the interface into two relaxed slabs, with the film still strained.", "shortest_distance_across_A": "The shortest distance between an atom of the substrate and one of the film.", "interface_dipole_eV": "How far joining raises the film's levels against the substrate's, from where a common vacuum level puts them.", "standard_errors": "Rough allowances for tied endings, a field in a slab, charge in r²SCAN's bands or a semimetal's gap on the k-mesh. They aren't statistical, and leave out the method's own error."}, "search": ["the learned potential PET-MAD, with D3's dispersion, relaxed 32 placings, and has a work of separation of 2.41 J/m² for this one", "InOF ends, before relaxing and in one cell of its face, in F, In₂O₂ at 0.9 Å, F₂ at 1.8 Å, In₂O₂ at 2.6 Å (the cut goes through a plane of F₂, and leaves it partly filled, with F)", "SrHg ends, before relaxing and in one cell of its face, in SrHg, SrHg at 2.8 Å"], "other_endings": [], "bonding": "shortest distance across 2.31 Å (Sr–F, the film's atom first); contacts within 1.17 times their covalent radii and 0.7 Å of both atoms' shortest: Sr–F 9.3 per nm² at 2.31–2.58 Å, Sr–O 4.7 per nm² at 2.44–2.87 Å, Hg–In 2.3 per nm² at 2.91–3.11 Å", "structure": {"cell_A": [[6.611, 0.0, 0.0], [-2.573, 12.969, 0.0], [0.0, 0.0, 48.0]], "symbols": "F In In O O F F In In O O F F In In O O F F In In O O F F In In O O F F In In O O F F In In O O F F In In O O F F In In O O F F In In O O F F In In O O F F In In O O F F In In O O F F In In O O F F In In O O F F In In O O F F In In O O F F In In O O F F In In O O F F In In O O F F In In O O F F In In O O F Sr Hg Sr Hg Sr Hg Sr Hg Sr Hg Sr Hg Sr Hg Sr Hg Sr Hg Sr Hg Sr Hg Sr Hg Sr Hg Sr Hg Sr Hg Sr Hg Sr Hg Sr Hg Sr Hg Sr Hg", "substrate_atoms": 132, "positions_from_the_learned_potential_A": [[-0.12, 7.36, 7.35], [1.62, 1.99, 8.89], [3.78, 4.22, 9.35], [3.8, 2.24, 8.88], [1.71, 4.08, 8.99], [-0.97, 5.09, 9.48], [-0.24, 1.67, 9.9], [4.41, 1.28, 10.63], [0.89, 5.17, 10.59], [2.24, 0.85, 10.64], [3.12, 5.63, 10.74], [4.42, 3.37, 11.4], [1.04, 3.31, 11.65], [4.23, 5.27, 12.53], [1.07, 1.32, 12.39], [-0.24, 5.61, 12.4], [5.53, 0.95, 12.43], [3.0, 1.72, 13.25], [2.34, 4.92, 13.37], [0.42, 4.54, 14.19], [4.9, 1.94, 14.19], [4.89, 4.13, 14.19], [0.44, 2.36, 14.19], [1.65, 0.0, 15.07], [4.96, 0.0, 15.07], [1.6, 1.94, 15.95], [3.73, 4.54, 15.95], [3.74, 2.36, 15.95], [1.58, 4.13, 15.95], [5.65, 4.86, 16.83], [-0.32, 1.62, 16.83], [4.37, 1.3, 17.71], [0.95, 5.19, 17.71], [2.23, 0.89, 17.71], [3.1, 5.6, 17.71], [4.31, 3.24, 18.59], [1.01, 3.24, 18.59], [4.26, 5.19, 19.47], [1.07, 1.3, 19.47], [-0.21, 5.6, 19.47], [5.53, 0.89, 19.47], [2.98, 1.62, 20.35], [2.34, 4.86, 20.35], [0.42, 4.54, 21.23], [4.9, 1.94, 21.23], [4.89, 4.13, 21.23], [0.44, 2.36, 21.23], [0.31, 6.4, 22.42], [4.95, 0.04, 22.13], [1.52, 1.93, 23.07], [3.64, 4.51, 22.87], [3.67, 2.36, 23.06], [1.55, 4.16, 22.96], [5.55, 4.76, 24.06], [6.19, 1.69, 23.9], [4.29, 1.33, 24.81], [0.97, 5.34, 24.57], [2.15, 0.87, 24.9], [3.1, 5.56, 24.79], [4.05, 3.24, 25.97], [1.12, 3.3, 25.38], [4.79, 5.3, 26.02], [0.88, 1.13, 26.79], [0.15, 5.43, 26.68], [5.37, 0.75, 26.54], [4.14, 4.88, 28.02], [1.17, 0.88, 7.35], [0.34, 8.47, 8.89], [2.49, 10.7, 9.35], [2.51, 8.72, 8.88], [0.42, 10.56, 8.99], [-2.26, 11.57, 9.48], [-1.53, 8.16, 9.9], [3.12, 7.76, 10.63], [-0.39, 11.65, 10.59], [0.95, 7.33, 10.64], [1.83, 12.12, 10.74], [3.13, 9.86, 11.4], [-0.24, 9.79, 11.65], [2.95, 11.75, 12.53], [-0.21, 7.8, 12.39], [-1.52, 12.09, 12.4], [4.24, 7.43, 12.43], [1.71, 8.21, 13.25], [1.05, 11.41, 13.37], [-0.86, 11.02, 14.19], [3.62, 8.43, 14.19], [3.6, 10.61, 14.19], [-0.85, 8.84, 14.19], [0.37, 6.48, 15.07], [3.67, 6.48, 15.07], [0.31, 8.43, 15.95], [2.44, 11.02, 15.95], [2.46, 8.84, 15.95], [0.3, 10.61, 15.95], [-2.25, 11.35, 16.83], [-1.61, 8.11, 16.83], [3.08, 7.78, 17.71], [-0.33, 11.67, 17.71], [0.94, 7.37, 17.71], [1.81, 12.08, 17.71], [3.03, 9.73, 18.59], [-0.28, 9.73, 18.59], [2.97, 11.67, 19.47], [-0.22, 7.78, 19.47], [-1.49, 12.08, 19.47], [4.24, 7.37, 19.47], [1.7, 8.11, 20.35], [1.05, 11.35, 20.35], [-0.86, 11.02, 21.23], [3.62, 8.43, 21.23], [3.6, 10.61, 21.23], [-0.85, 8.84, 21.23], [-1.0, 12.88, 22.35], [3.73, 6.58, 22.38], [0.33, 8.45, 22.97], [2.34, 11.06, 22.85], [2.46, 8.87, 23.02], [0.22, 10.59, 23.04], [4.18, 11.21, 24.13], [-1.52, 8.43, 23.98], [3.21, 7.78, 24.68], [-0.4, 11.69, 24.74], [1.0, 7.46, 24.85], [1.73, 12.1, 24.62], [3.02, 9.53, 25.97], [0.39, 10.19, 26.16], [3.09, 11.66, 26.12], [0.07, 7.86, 26.8], [-1.52, 11.88, 26.63], [4.47, 7.35, 26.42], [2.5, 11.0, 28.1], [5.31, 5.02, 40.65], [-0.3, 8.26, 40.35], [0.85, 6.64, 37.69], [4.16, 6.65, 37.85], [5.31, 5.02, 34.94], [-0.3, 8.27, 34.94], [0.9, 6.77, 32.44], [4.28, 6.51, 32.18], [-0.64, 5.13, 29.39], [0.11, 8.36, 29.7], [3.01, 8.26, 40.65], [4.02, 11.51, 40.35], [-1.44, 9.88, 37.69], [1.86, 9.89, 37.85], [3.01, 8.27, 34.94], [4.02, 11.51, 34.94], [-1.55, 9.76, 32.12], [1.73, 10.01, 31.89], [3.47, 8.73, 28.21], [0.99, 1.85, 29.73], [0.71, 11.5, 40.65], [4.29, 1.78, 40.35], [5.44, 0.16, 37.69], [2.14, 0.16, 37.85], [0.71, 11.51, 34.94], [4.3, 1.78, 34.94], [5.55, 0.17, 31.98], [-0.33, 12.87, 31.94], [0.13, 11.42, 28.35], [4.39, 1.62, 29.18], [0.99, 1.78, 40.65], [2.0, 5.02, 40.35], [3.15, 3.4, 37.69], [-0.16, 3.4, 37.85], [0.99, 1.78, 34.94], [2.0, 5.02, 34.94], [3.03, 3.27, 31.92], [-0.26, 3.48, 32.29], [2.1, 3.97, 27.34], [2.47, 6.1, 29.97]], "relaxed_positions_A": [[-0.12, 7.36, 7.35], [1.62, 1.99, 8.89], [3.78, 4.22, 9.35], [3.8, 2.24, 8.88], [1.71, 4.08, 8.99], [-0.97, 5.09, 9.48], [-0.24, 1.67, 9.9], [4.41, 1.28, 10.63], [0.89, 5.17, 10.59], [2.24, 0.85, 10.64], [3.12, 5.63, 10.74], [4.42, 3.37, 11.4], [1.04, 3.31, 11.65], [4.23, 5.27, 12.53], [1.07, 1.32, 12.39], [-0.24, 5.61, 12.4], [5.53, 0.95, 12.43], [3.0, 1.72, 13.25], [2.34, 4.92, 13.37], [0.42, 4.54, 14.19], [4.9, 1.94, 14.19], [4.89, 4.13, 14.19], [0.44, 2.36, 14.19], [1.65, 0.0, 15.07], [4.96, 0.0, 15.07], [1.6, 1.94, 15.95], [3.73, 4.54, 15.95], [3.74, 2.36, 15.95], [1.58, 4.13, 15.95], [5.65, 4.86, 16.83], [-0.32, 1.62, 16.83], [4.37, 1.3, 17.71], [0.95, 5.19, 17.71], [2.23, 0.89, 17.71], [3.1, 5.6, 17.71], [4.31, 3.24, 18.59], [1.01, 3.24, 18.59], [4.26, 5.19, 19.47], [1.07, 1.3, 19.47], [-0.21, 5.6, 19.47], [5.53, 0.89, 19.47], [2.98, 1.62, 20.35], [2.34, 4.86, 20.35], [0.42, 4.54, 21.23], [4.9, 1.94, 21.23], [4.89, 4.13, 21.23], [0.44, 2.36, 21.23], [0.27, 6.41, 22.36], [4.98, 0.02, 22.08], [1.51, 1.93, 23.1], [3.65, 4.51, 22.89], [3.67, 2.35, 23.05], [1.56, 4.16, 22.95], [5.57, 4.73, 24.06], [6.17, 1.71, 23.88], [4.28, 1.34, 24.84], [0.98, 5.32, 24.61], [2.13, 0.85, 24.89], [3.12, 5.58, 24.77], [4.04, 3.25, 25.99], [1.18, 3.3, 25.37], [4.79, 5.3, 26.03], [0.87, 1.13, 26.81], [0.15, 5.4, 26.69], [5.38, 0.76, 26.53], [4.13, 4.91, 28.01], [1.17, 0.88, 7.35], [0.34, 8.47, 8.89], [2.49, 10.7, 9.35], [2.51, 8.72, 8.88], [0.42, 10.56, 8.99], [-2.26, 11.57, 9.48], [-1.53, 8.16, 9.9], [3.12, 7.76, 10.63], [-0.39, 11.65, 10.59], [0.95, 7.33, 10.64], [1.83, 12.12, 10.74], [3.13, 9.86, 11.4], [-0.24, 9.79, 11.65], [2.95, 11.75, 12.53], [-0.21, 7.8, 12.39], [-1.52, 12.09, 12.4], [4.24, 7.43, 12.43], [1.71, 8.21, 13.25], [1.05, 11.41, 13.37], [-0.86, 11.02, 14.19], [3.62, 8.43, 14.19], [3.6, 10.61, 14.19], [-0.85, 8.84, 14.19], [0.37, 6.48, 15.07], [3.67, 6.48, 15.07], [0.31, 8.43, 15.95], [2.44, 11.02, 15.95], [2.46, 8.84, 15.95], [0.3, 10.61, 15.95], [-2.25, 11.35, 16.83], [-1.61, 8.11, 16.83], [3.08, 7.78, 17.71], [-0.33, 11.67, 17.71], [0.94, 7.37, 17.71], [1.81, 12.08, 17.71], [3.03, 9.73, 18.59], [-0.28, 9.73, 18.59], [2.97, 11.67, 19.47], [-0.22, 7.78, 19.47], [-1.49, 12.08, 19.47], [4.24, 7.37, 19.47], [1.7, 8.11, 20.35], [1.05, 11.35, 20.35], [-0.86, 11.02, 21.23], [3.62, 8.43, 21.23], [3.6, 10.61, 21.23], [-0.85, 8.84, 21.23], [-1.02, 12.91, 22.28], [3.76, 6.56, 22.3], [0.33, 8.44, 23.0], [2.35, 11.05, 22.88], [2.45, 8.86, 23.02], [0.22, 10.6, 23.04], [4.19, 11.22, 24.13], [-1.55, 8.45, 23.96], [3.2, 7.79, 24.71], [-0.39, 11.67, 24.78], [0.98, 7.45, 24.86], [1.73, 12.1, 24.63], [3.03, 9.54, 25.99], [0.39, 10.21, 26.18], [3.08, 11.67, 26.14], [0.08, 7.84, 26.84], [-1.53, 11.9, 26.66], [4.49, 7.36, 26.44], [2.44, 10.99, 28.1], [5.32, 4.96, 40.65], [-0.29, 8.21, 40.34], [0.86, 6.59, 37.69], [4.17, 6.59, 37.84], [5.32, 4.97, 34.93], [-0.28, 8.21, 34.93], [0.92, 6.74, 32.42], [4.31, 6.48, 32.19], [-0.67, 5.1, 29.42], [0.05, 8.37, 29.7], [3.02, 8.21, 40.65], [4.03, 11.45, 40.34], [-1.43, 9.83, 37.69], [1.88, 9.83, 37.84], [3.02, 8.21, 34.93], [4.03, 11.45, 34.93], [-1.55, 9.74, 32.11], [1.75, 9.96, 31.89], [3.41, 8.71, 28.26], [0.97, 1.83, 29.84], [0.73, 11.45, 40.65], [4.31, 1.72, 40.34], [5.46, 0.1, 37.69], [2.15, 0.11, 37.84], [0.73, 11.45, 34.93], [4.31, 1.73, 34.93], [5.51, 0.15, 32.0], [-0.36, 12.87, 31.97], [0.1, 11.46, 28.42], [4.45, 1.66, 29.19], [1.0, 1.72, 40.65], [2.01, 4.97, 40.34], [3.16, 3.34, 37.69], [-0.14, 3.35, 37.84], [1.0, 1.73, 34.93], [2.01, 4.97, 34.93], [3.06, 3.26, 31.98], [-0.24, 3.46, 32.31], [2.09, 3.93, 27.42], [2.48, 6.03, 29.97]], "largest_force_eV_per_A": 0.016}, "notes_on_the_results": {"warnings": ["InOF's bare levels, and so the dipole, are those of its partly filled plane, and may be far from a real surface's. So may the line-up, where the crystals hardly bond.", "The Fermi level has reached r²SCAN's own conduction band, whose carriers hold it back, so the barriers are less sure. The edges are read just behind the relaxed atoms.", "A negative barrier's size isn't reliable, since the edges were corrected after the charge had settled, and the k-mesh misses the band's extremum. It means that there is little or no barrier, and that the other is about the gap.", "The joined cell has rearranged, moving an atom of F in InOF by 1.9 Å and an atom of Hg in SrHg by 3.5 Å, and another search could end elsewhere.", "The crystals have begun to react or mix, and the values include that. These atoms have lost at least half of their shortest bonds to their own crystal, and are bonded to the other: 1 Sr of SrHg (from Hg to F)."]}, "run_times": ["structure search with the learned potential PET-MAD and D3 (172 atoms): 373 s on 16 vCPUs (Intel Xeon).", "r²SCAN+rVV10 potentials and edges of a bulk crystal in our DFT code (12 atoms): 18 s on 16 vCPUs (AMD EPYC).", "HSE06 band edges of a bulk crystal in our DFT code (12 atoms): 10 s on 16 vCPUs (AMD EPYC).", "r²SCAN+rVV10 relaxation of a slab in our DFT code, 3 runs (40 to 172 atoms): 29 to 698 s each on 16 vCPUs (AMD EPYC, Intel Xeon).", "r²SCAN+rVV10 single point of a slab in our DFT code (172 atoms): 496 s on 60 vCPUs (Intel Xeon).", "r²SCAN+rVV10 single point of a slab in our DFT code, 2 runs (40 to 132 atoms): 50 to 177 s each on 16 vCPUs (AMD EPYC)."]}